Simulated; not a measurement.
{"series": "Adsorption of the fluoromethanes on hydroxylated α-Al₂O₃(0001), with 15.3 bridging OH per nm²", "what_changes": "the number of F", "about": "These values are gathered from the members' own records, and the series may have further members that aren't given here. A pair of members is compared in the methods that have both. The methods disagree on it if two put it in opposite orders, each by more than any stated margin, and it's otherwise too close to tell if one is within that margin. Signs are counted likewise. A percentage is null where the mean size is within the margin. Agreement between methods doesn't show that they're right.", "quantities": [{"quantity": "adsorption energy, in eV", "methods_and_checks": ["Plane-wave PAW DFT, with one adsorbate in a periodic slab's cell. A learned potential proposed the poses, r²SCAN+rVV10 relaxed the best, and the other functionals took its lowest structure, which they relaxed again on metals and left as it was elsewhere, so another form may be lower in them. Each value is for the lowest structure found in which the adsorbate stays whole, counted from the clean slab and the free adsorbate, and is negative for binding. A member that reacted in every start, or in effect in its lowest structure, is missing. Reactions weren't searched for and no barrier was calculated, so a member with no remark on a lower product may be only metastable too. Members can also differ in their cell, as each one's coverage shows, and unlike surfaces in their slab's thickness and in how fully they're ended."], "members": [{"member": "CH4", "note": "0.7 per nm²; no bond to the surface; its class is unchecked against measurements", "r²SCAN+rVV10": -0.17, "rev-vdW-DF2": -0.15, "RPBE-D3": -0.2, "HSE06-D3": -0.19, "ωB97M-V": -0.18}, {"member": "CH3F", "note": "0.7 per nm²; hydrogen-bonded; its class is unchecked against measurements", "r²SCAN+rVV10": -0.34, "rev-vdW-DF2": -0.3, "RPBE-D3": -0.32, "HSE06-D3": -0.31, "ωB97M-V": -0.33}, {"member": "CH2F2", "note": "0.7 per nm²; no bond to the surface; its class is unchecked against measurements", "r²SCAN+rVV10": -0.38, "rev-vdW-DF2": -0.31, "RPBE-D3": -0.34, "HSE06-D3": -0.33, "ωB97M-V": -0.37}, {"member": "CHF3", "note": "0.7 per nm²; no bond to the surface; its class is unchecked against measurements", "r²SCAN+rVV10": -0.41, "rev-vdW-DF2": -0.34, "RPBE-D3": -0.38, "HSE06-D3": -0.37, "ωB97M-V": -0.42}, {"member": "CF4", "note": "0.7 per nm²; no bond to the surface; its class is unchecked against measurements", "r²SCAN+rVV10": -0.28, "rev-vdW-DF2": -0.2, "RPBE-D3": -0.19, "HSE06-D3": -0.2, "ωB97M-V": -0.27}], "agreement": {"margin": 0.05, "all methods": {"on_each_member's_sign": {"agree": 5, "disagree": 0}, "on_each_pair's_order": {"agree": 6, "disagree": 0, "too_close_to_tell": 4}}, "rev-vdW-DF2 against r²SCAN+rVV10": {"on_each_member's_sign": {"agree": 5, "disagree": 0}, "on_each_pair's_order": {"agree": 6, "disagree": 0, "too_close_to_tell": 4}, "mean_difference": 0.056, "mean_absolute_difference_as_percent_of_the_mean_size": 17.7, "mean_absolute_difference_in_changes_between_members_as_percent_of_their_mean_size": 25.9}, "RPBE-D3 against r²SCAN+rVV10": {"on_each_member's_sign": {"agree": 5, "disagree": 0}, "on_each_pair's_order": {"agree": 7, "disagree": 0, "too_close_to_tell": 3}, "mean_difference": 0.03, "mean_absolute_difference_as_percent_of_the_mean_size": 13.3, "mean_absolute_difference_in_changes_between_members_as_percent_of_their_mean_size": 44.8}, "HSE06-D3 against r²SCAN+rVV10": {"on_each_member's_sign": {"agree": 5, "disagree": 0}, "on_each_pair's_order": {"agree": 7, "disagree": 0, "too_close_to_tell": 3}, "mean_difference": 0.036, "mean_absolute_difference_as_percent_of_the_mean_size": 13.9, "mean_absolute_difference_in_changes_between_members_as_percent_of_their_mean_size": 37.9}, "ωB97M-V against r²SCAN+rVV10": {"on_each_member's_sign": {"agree": 5, "disagree": 0}, "on_each_pair's_order": {"agree": 8, "disagree": 0, "too_close_to_tell": 2}, "mean_difference": 0.002, "mean_absolute_difference_as_percent_of_the_mean_size": 3.2, "mean_absolute_difference_in_changes_between_members_as_percent_of_their_mean_size": 10.3}}}]}